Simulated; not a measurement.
{"series": "Adsorption of O2 on α-Al₂O₃(1-102)", "what_changes": "how the surface is ended", "about": "These values are gathered from the members' own records, and the series may have further members that aren't given here. A pair of members is compared in the methods that have both. The methods disagree on it if two put it in opposite orders, each by more than any stated margin, and it's otherwise too close to tell if one is within that margin. Signs are counted likewise. A percentage is null where the mean size is within the margin. Agreement between methods doesn't show that they're right.", "quantities": [{"quantity": "adsorption energy, in eV", "methods_and_checks": ["Plane-wave PAW DFT, with one adsorbate in a periodic slab's cell. A learned potential proposed the poses, r²SCAN+rVV10 relaxed the best, and the other functionals took its lowest structure, which they relaxed again on metals and left as it was elsewhere, so another form may be lower in them. Each value is for the lowest structure found in which the adsorbate stays whole, counted from the clean slab and the free adsorbate, and is negative for binding. A member that reacted in every start, or in effect in its lowest structure, is missing. Reactions weren't searched for and no barrier was calculated, so a member with no remark on a lower product may be only metastable too. Members can also differ in their cell, as each one's coverage shows, and unlike surfaces in their slab's thickness and in how fully they're ended."], "members": [{"member": "bare α-Al₂O₃(1-102)", "note": "0.8 per nm²; O partly bonded to the surface's Al at 2.29 Å; its class is unchecked against measurements", "r²SCAN+rVV10": -0.31, "rev-vdW-DF2": -0.22, "RPBE-D3": -0.15, "HSE06-D3": -0.21, "ωB97M-V": -0.28}, {"member": "fluorinated α-Al₂O₃(1-102), with 8.2 terminal F and 8.2 bridging F per nm²", "note": "0.8 per nm²; no bond to the surface; counted from a metastable form of the clean slab; its class is unchecked against measurements", "r²SCAN+rVV10": -0.14, "rev-vdW-DF2": -0.09, "RPBE-D3": -0.08, "HSE06-D3": -0.09, "ωB97M-V": -0.12}, {"member": "hydroxylated α-Al₂O₃(1-102), with 4.1 terminal OH and 4.1 bridging OH per nm²", "note": "0.8 per nm²; O bonded to the surface's Al at 2.25 Å; counted from a metastable form of the clean slab; its class is unchecked against measurements", "r²SCAN+rVV10": -0.25, "rev-vdW-DF2": -0.15, "RPBE-D3": -0.06, "HSE06-D3": -0.11, "ωB97M-V": -0.21}], "agreement": {"margin": 0.05, "all methods": {"on_each_member's_sign": {"agree": 3, "disagree": 0}, "on_each_pair's_order": {"agree": 2, "disagree": 0, "too_close_to_tell": 1}}, "rev-vdW-DF2 against r²SCAN+rVV10": {"on_each_member's_sign": {"agree": 3, "disagree": 0}, "on_each_pair's_order": {"agree": 3, "disagree": 0}, "mean_difference": 0.08, "mean_absolute_difference_as_percent_of_the_mean_size": 34.3, "mean_absolute_difference_in_changes_between_members_as_percent_of_their_mean_size": 29.4}, "RPBE-D3 against r²SCAN+rVV10": {"on_each_member's_sign": {"agree": 3, "disagree": 0}, "on_each_pair's_order": {"agree": 2, "disagree": 0, "too_close_to_tell": 1}, "mean_difference": 0.137, "mean_absolute_difference_as_percent_of_the_mean_size": 58.6, "mean_absolute_difference_in_changes_between_members_as_percent_of_their_mean_size": 76.5}, "HSE06-D3 against r²SCAN+rVV10": {"on_each_member's_sign": {"agree": 3, "disagree": 0}, "on_each_pair's_order": {"agree": 2, "disagree": 0, "too_close_to_tell": 1}, "mean_difference": 0.0967, "mean_absolute_difference_as_percent_of_the_mean_size": 41.4, "mean_absolute_difference_in_changes_between_members_as_percent_of_their_mean_size": 52.9}, "ωB97M-V against r²SCAN+rVV10": {"on_each_member's_sign": {"agree": 3, "disagree": 0}, "on_each_pair's_order": {"agree": 3, "disagree": 0}, "mean_difference": 0.03, "mean_absolute_difference_as_percent_of_the_mean_size": 12.9, "mean_absolute_difference_in_changes_between_members_as_percent_of_their_mean_size": 11.8}}}]}